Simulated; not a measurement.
{"material": "Fm-3m PbSe(100) on I4/m Ba₂CaWO₆(110)", "family": "junctions of semiconductors and insulators", "design": {"substrate": "Ba2CaWO6", "film": "PbSe", "fit": 1}, "method": "One abrupt interface between two stoichiometric slabs in vacuum, at 0 K, with the film strained to the substrate. Indices are on the axes of each space group's standard setting. Each crystal was relaxed beforehand in r²SCAN+rVV10 in VASP. The learned potential PET-MAD ranked its faces and endings, and with D3 chose the arrangement, and but for magnetic metals and some other magnets set the film's thinning and inner displacements and each slab's far face, which DFT holds as they are. r²SCAN+rVV10 in our DFT code (PAW, 480 eV, dipole correction) relaxed up to 6 Å on each side of the interface, and the same atoms of each slab alone, for up to three pairs of endings. The values are those of the pair with the highest work of separation less the cost of its two cuts, which is the potential's less what the bare slabs gain in DFT. Band edges are those of the unstrained bulk crystals in HSE06, plus any spin–orbit shift, lined up by the atoms' potentials in each slab's middle, and followed to the interface along any field there. The spin–orbit shifts of PbSe are HSE06's own, on that build. They're how far the whole zone's edges move, against the mean potential, when the coupling is turned on. The spin–orbit shifts of Ba₂CaWO₆ are from r²SCAN in VASP.", "check_against_measurements": {"summary": "The valence offsets were compared with published measurements on 103 pairs, whatever face was measured, and the conduction offsets on 40, many of them derived from measured gaps. They were 0.91 and 0.93 eV off (root mean square). Half of the valence offsets were within 0.38 eV, but 19 missed by over 1 eV, and the worst by 3.9 eV. Sorted afterwards, those with a face that is said to be made neutral by a partly filled plane, or with a warning of a field, did no better than predicting no change, and those with a gap of over 6 eV were about 1.2 eV off. The work and the dipole are unchecked. About a fifth of the library was added after this comparison: most of its magnets, ordered alloys and semimetals, every crystal of over 24 atoms, and those with Pr, Nd or a noble gas.", "properties": {"valence offset": {"bar": "missed, with a mean error in a change of 0.92 eV, against a bar of 0.35 and 1.76 for predicting no change", "least_change_taken_as_resolved": "0.95 eV"}, "conduction offset": {"bar": "missed, with a mean error in a change of 0.70 eV, against a bar of 0.35 and 1.42 for predicting no change", "least_change_taken_as_resolved": "0.95 eV"}}}, "known_limit": "Our DFT code often warns that a k-mesh, which is shifted off Γ, lacks the crystal's symmetry. For 107 bulk crystals with that warning, the HSE06 gaps were within 0.1 eV of VASP's. Its effect on the slabs is untested.", "warnings": ["Nothing tests how far the two crystals would react in time, or whether this interface could be grown. Other faces, endings or oxygen contents can give very different values."], "caution": "Some of these results are doubtful; see the notes after them.", "substrate": {"formula": "Ba2CaWO6", "space_group": "I4/m", "lattice_lengths_A": [5.925, 5.925, 8.382], "face": "(110)", "cells_in_the_ending": 1, "outer_planes_before_relaxing": "Ba₂O, O at 0.3 Å, CaWO₄ at 2.3 Å", "on_the_relaxed_bare_face": "each element's outermost atom lies at a depth of 0.0 Å for O, 0.3 Å for Ba, 2.2 Å for Ca and 2.3 Å for W", "hse06_gap_eV": 4.25, "r2scan_rvv10_gap_without_spin_orbit_coupling_eV": 3.27, "spin_orbit_coupling_included": true, "bare_ionisation_energy_eV": 5.33, "bare_electron_affinity_eV": 1.08}, "film": {"formula": "PbSe", "space_group": "Fm-3m", "lattice_lengths_A": [6.145, 6.145, 6.145], "face": "(100)", "cells_in_the_ending": 1, "outer_planes_before_relaxing": "PbSe, PbSe at 3.1 Å", "on_the_relaxed_bare_face": "each element's outermost atom lies at a depth of 0.0 Å for Pb and 0.0 Å for Se", "note": "The lattice lengths are the unstrained crystal's, and the bare levels the strained film's.", "hse06_gap_eV": 0.15, "r2scan_rvv10_gap_without_spin_orbit_coupling_eV": 0.57, "spin_orbit_coupling_included": true, "bare_ionisation_energy_eV": 4.31, "bare_electron_affinity_eV": 4.15}, "fit": "2 cells of PbSe(100) on 1 of Ba₂CaWO₆(110), with [010] along [1-11], in 35.1 Å² and 82 atoms; the film is strained by −3.5% and −3.6% in the plane and +1.0% along its normal", "values": {"valence_offset_eV": 3.18, "conduction_offset_eV": -0.91, "work_of_separation_J_per_m2": 1.02, "shortest_distance_across_A": 2.34, "interface_dipole_eV": 2.16, "alignment": "straddling (type I), with the lower conduction edge in PbSe and the higher valence edge in PbSe"}, "standard_errors": {}, "definitions": {"valence_offset_eV": "The film's valence edge less the substrate's.", "conduction_offset_eV": "The film's conduction edge less the substrate's.", "work_of_separation_J_per_m2": "The energy to part the interface into two relaxed slabs, with the film still strained.", "shortest_distance_across_A": "The shortest distance between an atom of the substrate and one of the film.", "interface_dipole_eV": "How far joining raises the film's levels against the substrate's, from where a common vacuum level puts them."}, "search": ["the learned potential PET-MAD, with D3's dispersion, relaxed 32 placings of 2 pairs of endings, and has a work of separation of 1.12 J/m² for this one", "Ba₂CaWO₆ ends, before relaxing and in one cell of its face, in Ba₂O, O at 0.3 Å, CaWO₄ at 2.3 Å", "PbSe ends, before relaxing and in one cell of its face, in PbSe, PbSe at 3.1 Å"], "other_endings": ["in the same DFT with Ba₂CaWO₆ ending in CaWO₄, Ba₂O at 2.1 Å, O at 2.3 Å, which ranks 0.13 J/m² behind: valence offset +2.65 eV, conduction offset −1.44 eV, dipole +0.60 eV and work of separation 0.88 J/m², with a bare ionisation energy of 6.36 eV for Ba₂CaWO₆ and Se–Ca nearest across (its joined cell's furthest atom, of Pb, moved 0.29 Å)"], "bonding": "shortest distance across 2.34 Å (Pb–O, the film's atom first); contacts within 1.17 times their covalent radii and 0.7 Å of both atoms' shortest: Pb–O 2.8 per nm² at 2.34 Å, Se–Ba 5.7 per nm² at 3.19 Å", "structure": {"cell_A": [[5.926, 0.0, 0.0], [-0.002, 5.926, 0.0], [0.0, 0.0, 57.6]], "symbols": "O Ca W O O O O Ba Ba O O Ca W O O O O Ba Ba O O Ca W O O O O Ba Ba O O Ca W O O O O Ba Ba O O Ca W O O O O Ba Ba O Pb Se Pb Se Pb Se Pb Se Pb Se Pb Se Pb Se Pb Se Pb Se Pb Se Pb Se Pb Se Pb Se Pb Se Pb Se Pb Se", "substrate_atoms": 50, "positions_from_the_learned_potential_A": [[4.61, 4.61, 7.14], [2.97, 2.97, 7.01], [5.92, 5.92, 7.4], [1.33, 4.61, 7.2], [4.61, 1.33, 7.19], [1.33, 1.33, 7.23], [5.89, 5.89, 9.2], [2.96, 0.01, 9.17], [0.01, 2.96, 9.17], [3.0, 3.0, 9.36], [1.6, 1.61, 11.26], [0.0, 0.0, 11.4], [2.96, 2.96, 11.3], [4.32, 1.6, 11.32], [1.61, 4.32, 11.32], [4.32, 4.32, 11.38], [2.92, 2.92, 13.24], [-0.0, 2.96, 13.42], [2.96, 5.93, 13.42], [0.04, 0.04, 13.59], [4.57, 4.57, 15.46], [2.96, 2.96, 15.51], [-0.0, 5.93, 15.51], [1.36, 4.57, 15.51], [4.57, 1.36, 15.51], [1.36, 1.36, 15.57], [5.89, 5.89, 17.43], [2.96, 5.93, 17.61], [-0.0, 2.96, 17.61], [3.0, 3.0, 17.78], [1.6, 1.6, 19.65], [-0.0, 5.93, 19.7], [2.96, 2.96, 19.7], [4.32, 1.6, 19.7], [1.6, 4.32, 19.7], [4.32, 4.32, 19.76], [2.92, 2.92, 21.63], [0.0, 2.97, 21.73], [2.96, 0.0, 21.74], [0.05, 0.05, 21.99], [4.57, 4.57, 23.84], [2.96, 2.96, 23.91], [0.0, 0.0, 23.9], [1.36, 4.57, 23.9], [4.56, 1.36, 23.9], [1.36, 1.36, 23.96], [5.88, 5.88, 25.83], [2.98, 5.91, 25.78], [5.9, 2.98, 25.78], [3.04, 3.02, 26.24], [0.02, 2.96, 50.59], [0.03, 5.92, 50.59], [0.01, 0.02, 47.66], [0.01, 2.98, 47.66], [0.01, 2.98, 44.46], [0.01, 0.02, 44.46], [0.01, 0.02, 41.35], [0.01, 2.98, 41.35], [0.01, 2.98, 38.25], [0.01, 0.02, 38.25], [0.01, 0.02, 35.15], [0.01, 2.98, 35.15], [0.01, 2.98, 32.01], [0.02, 0.01, 31.94], [0.02, 0.01, 28.98], [0.02, 2.97, 28.99], [2.99, 0.0, 50.59], [2.99, 2.96, 50.59], [2.98, 2.98, 47.66], [2.98, 0.02, 47.66], [2.98, 0.02, 44.46], [2.98, 2.98, 44.46], [2.98, 2.98, 41.35], [2.98, 0.02, 41.35], [2.98, 0.02, 38.25], [2.98, 2.98, 38.25], [2.98, 2.98, 35.15], [2.98, 0.02, 35.15], [2.98, 0.02, 32.01], [2.98, 2.97, 32.14], [2.99, 2.98, 28.52], [2.99, 0.01, 28.99]], "relaxed_positions_A": [[4.61, 4.61, 7.14], [2.97, 2.97, 7.01], [5.92, 5.92, 7.4], [1.33, 4.61, 7.2], [4.61, 1.33, 7.19], [1.33, 1.33, 7.23], [5.89, 5.89, 9.2], [2.96, 0.01, 9.17], [0.01, 2.96, 9.17], [3.0, 3.0, 9.36], [1.6, 1.61, 11.26], [0.0, 0.0, 11.4], [2.96, 2.96, 11.3], [4.32, 1.6, 11.32], [1.61, 4.32, 11.32], [4.32, 4.32, 11.38], [2.92, 2.92, 13.24], [-0.0, 2.96, 13.42], [2.96, 5.93, 13.42], [0.04, 0.04, 13.59], [4.57, 4.57, 15.46], [2.96, 2.96, 15.51], [-0.0, 5.93, 15.51], [1.36, 4.57, 15.51], [4.57, 1.36, 15.51], [1.36, 1.36, 15.57], [5.89, 5.89, 17.43], [2.96, 5.93, 17.61], [-0.0, 2.96, 17.61], [3.0, 3.0, 17.78], [1.6, 1.6, 19.65], [-0.0, 5.93, 19.7], [2.96, 2.96, 19.7], [4.32, 1.6, 19.7], [1.6, 4.32, 19.7], [4.32, 4.32, 19.76], [2.92, 2.92, 21.62], [0.0, 2.96, 21.77], [2.96, 0.0, 21.77], [0.05, 0.05, 21.96], [4.57, 4.57, 23.8], [2.96, 2.96, 23.93], [0.0, 0.0, 23.89], [1.36, 4.57, 23.87], [4.56, 1.36, 23.86], [1.36, 1.36, 23.93], [5.88, 5.88, 25.79], [2.98, 5.9, 25.81], [5.9, 2.98, 25.81], [3.06, 3.04, 26.23], [0.03, 2.96, 50.62], [0.03, 5.92, 50.62], [0.02, 0.02, 47.69], [0.02, 2.98, 47.7], [0.02, 2.98, 44.49], [0.02, 0.01, 44.49], [0.02, 0.01, 41.38], [0.02, 2.98, 41.38], [0.02, 2.98, 38.28], [0.02, 0.01, 38.28], [0.02, 0.01, 35.18], [0.02, 2.98, 35.18], [0.02, 2.98, 32.09], [0.02, 0.01, 32.03], [0.02, 0.01, 29.13], [0.03, 2.98, 29.0], [2.99, -0.0, 50.62], [3.0, 2.96, 50.62], [2.98, 2.98, 47.69], [2.98, 0.02, 47.7], [2.98, 0.01, 44.49], [2.98, 2.98, 44.49], [2.98, 2.98, 41.38], [2.98, 0.01, 41.38], [2.98, 0.01, 38.28], [2.98, 2.98, 38.28], [2.98, 2.98, 35.18], [2.98, 0.01, 35.18], [2.98, 0.02, 32.09], [2.98, 2.98, 32.13], [3.0, 2.99, 28.57], [2.98, 0.02, 29.0]], "largest_force_eV_per_A": 0.011}, "notes_on_the_results": {"warnings": ["Spin–orbit coupling may close or invert PbSe's gap, so its edges may be out by a few tenths of an eV.", "The comparison with measurements had no search of the whole zone, and took every spin–orbit shift from r²SCAN, so it doesn't test how the edges of PbSe are found here."]}, "run_times": ["structure search with the learned potential PET-MAD and D3 (82 atoms): 242 s on 16 vCPUs (AMD EPYC).", "r²SCAN+rVV10 potentials and edges of a bulk crystal in our DFT code, 2 runs (2 to 10 atoms): 4 to 16 s each on 16 vCPUs (AMD EPYC, Intel Xeon).", "HSE06 band edges of a bulk crystal in our DFT code, 2 runs (2 to 10 atoms): 6 to 11 s each on 16 vCPUs (AMD EPYC).", "r²SCAN+rVV10 relaxation of a slab in our DFT code, 5 runs (32 to 82 atoms): 32 to 1,105 s each on 16 vCPUs (AMD EPYC, Intel Xeon).", "r²SCAN+rVV10 single point of a slab in our DFT code, 5 runs (32 to 82 atoms): 27 to 331 s each on 16 vCPUs (AMD EPYC, Intel Xeon).", "HSE06 band edges of Ba₂CaWO₆, at listed points and over the zone, in our DFT code (10 atoms): 17 s on 16 vCPUs (AMD EPYC).", "HSE06 band edges of PbSe, at listed points and over the zone, in our DFT code (2 atoms): 9 s on 16 vCPUs (Intel Xeon).", "HSE06 band edges of PbSe over the zone, without and with spin–orbit coupling, each started from r²SCAN, in our DFT code (2 atoms): 41 s on 16 vCPUs (Intel Xeon)."]}